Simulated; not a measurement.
{"formula": "Ta2PdS5", "space_group": "Cmcm", "property": "plasma frequency and Fermi velocity", "method": {"name": "r²SCAN+rVV10", "program": "The DFT code and BoltzTraP2 26.3.1", "known_error": "In our tests on 28 metals, its plasma frequencies missed the measured ones by 13% in the median and were mostly too high, most of all in the magnets Fe and FeSn, at 1.7 and 2.6 times the measured."}, "notes": ["BoltzTraP2 interpolated the bands from 303 irreducible k-points. The sums over the Fermi surface are at 300 K, without spin–orbit coupling. The plasma frequency is Drude's, unscreened. All electrons are taken to have one mean free path λ, which isn't calculated. Correlations that make electrons heavier are left out.", "The remaining notes are on the crystal's structure and ground state.", "The ground state's two gaps alone don't show whether spin–orbit coupling has inverted the bands."], "caution": "Some of these results are doubtful; see the notes after them.", "structure": {"cell": {"a": 3.464, "b": 12.511, "c": 15.234}, "sites": [["Pd", "4c", 0, 0.1662, 0.25], ["Ta", "8f", 0, 0.2931, 0.6072], ["S", "4c", 0, 0.8013, 0.25], ["S", "8f", 0, 0.0693, 0.1152], ["S", "8f", 0, 0.3368, 0.0568]], "relaxed_in": "r²SCAN+rVV10", "starting_structure": "a guess, made by putting other elements into another crystal's structure, and relaxing or resizing it with learned potentials"}, "values": {"plasma_frequency_eV": 0.27, "rms_fermi_velocity_1e5_m_per_s": 1.4, "resistivity_times_mean_free_path_1e-16_ohm_m2": null, "lowest_plasma_frequency_eV": 0.11, "highest_plasma_frequency_eV": 0.42, "resistivity_times_mean_free_path_along_best_axis_1e-16_ohm_m2": 467, "resistivity_times_mean_free_path_along_worst_axis_1e-16_ohm_m2": null}, "ground_state": {"method": "r²SCAN+rVV10", "program": "dft", "energy_above_hull_meV_per_atom": 60, "magnetic_order": "none"}, "notes_on_the_results": {"notes": ["The plasma frequency is 0.42 eV along a, 0.18 along c and 0.11 along b, with a root mean square of 0.27. On their own k-mesh, these sums have 0.030 states per eV and atom at the Fermi level.", "The resistivity times λ is 467 × 10⁻¹⁶ Ω m² along a, 2100 along c and 4000 along b, with a harmonic mean of 1000. A product of over 999 isn't given as a value, since it is only rough, and the k-mesh's noise can make it far too low.", "A plasma frequency under 0.2 eV may be mostly the k-mesh's noise.", "In this method it has few carriers, whose number rests on a slight overlap of the bands, so these figures are only rough.", "The remaining notes are on the crystal's structure and ground state.", "Another structure of this formula, one built by analogy with a form of Nb₂PdS₅, in space group C2/m, lies 57 meV per atom below the crystal.", "The ground state's bands, in r²SCAN+rVV10, touch or overlap only slightly, and that functional can close a real gap."]}, "run_times": {"this_property": ["r²SCAN+rVV10 single point with band energies, 5 runs (16 atoms, 160 k-points): from 11 s (bands at 68 k-points) to 89 s (bands at 320 k-points) on 16 vCPUs, summing to 3.0 min.", "BoltzTraP2, band interpolation and Boltzmann transport, 3 runs (16 atoms): from 3 s (7 bands, 68 irreducible k-points) to 4 s (8 bands, 142 irreducible k-points) on 4 vCPUs (AMD EPYC), summing to 10 s.", "Together these used 49 vCPU-minutes."]}}